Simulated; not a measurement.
{"series": "Thermal ALD from MoO2Br2 and CH3OH", "what_changes": "the film or its face", "about": "These values are gathered from the members' own records, and the series may have further members that aren't given here. A pair of members is compared in the methods that have both. The methods disagree on it if two put it in opposite orders, each by more than any stated margin, and it's otherwise too close to tell if one is within that margin. Signs are counted likewise. A percentage is null where the mean size is within the margin. Agreement between methods doesn't show that they're right.", "quantities": [{"quantity": "the width of the film's window of self-limited growth up to 400 °C, in K (25 for each temperature in it)", "methods_and_checks": ["Our own mean-field simulations of thermal ALD on one face of the film, every 25 °C from 50 to 650 °C, with rate constants from plane-wave DFT: rev-vdW-DF2's structures and vibrations, and each functional's single points. Doses are 10 Pa of the precursor for 2 s and 100 Pa of each co-reactant for 10 s. optB88-vdW is close kin to rev-vdW-DF2, and RPBE has no dispersion, which can give a molecule a false barrier to landing. The model has only the film's own surface and buries free carbon only where a quantity says so, so it can miss the decomposition that ends a real window. It assumes that by-products never return, so that an uphill cycle can run, that a dose of Si or B limits itself, and that just one layer of a compound film can react in a cycle, and mixes freely. It also assumes that H and a co-reactant's own species don't crowd the precursor's, though in DFT's layers they do. Many windows rest on that, so a note gives rev-vdW-DF2's value with shared crowding where it differs. Each cycle has its own list of steps, whose choice can change a carbon-bearing precursor's growth hundreds of times, and decide whether there is any. A full layer can jam, since a step's products need their whole size in it, which can give a false lack of growth. Growth can be very sensitive to those sizes: making one residue 7% smaller cut one cycle's a hundredfold, and giving fragments that differ only in H their own sizes, in place of one, moved some onsets by over 200 K, in several functionals alike. Growth counts as the film's where it's near its composition, the precursor doesn't go on depositing with its residues, and no one foreign solid stays favoured, with over one atom a nm² of its foreign elements on the face, through all the doses (in unlimited growth, the precursor's) of the last cycle, or of most of the last ones where they swing. One usually is after some dose, so a real film may be impure. Growth doesn't count as self-limited where a longer dose of the precursor, or of a co-reactant with Al or Zn, was found to raise the deposit steeply, to several layers. All four functionals put every checked deposition from a halide, a carbonyl or RuO4 too far uphill, by about half of its enthalpy's mean size, so a lack of growth, or etching, may be false even where they agree. This model missed our pass mark against published processes (70% of each outcome right, and temperatures within 50 K, better than guessing their median and 75% in order). So did an earlier version, whose cases guided its changes. It ran at its own doses, on flat faces, and is fitted to no case, but wasn't built blind to any. Growth counted, self-limited or not, at any temperature that the paper tried, unless one foreign solid stayed favoured. The figures are rev-vdW-DF2's. Its new cases are too few for a pass. Of 6 processes that grew the metal, it grew it in 3, but all of those are just old cases with one more dose. In 6 that grew an oxide or a nitride, it grew no metal, but nothing else either. For 7 precursors, its temperatures of decomposition were a mean 219 K from the published ones (42% of the absolute temperature; +162 K with its sign), or 120 K (23%; +40 K) if their carbon can become graphite, against 85 K for guessing their median. Many of the published ones are only upper bounds, and one is disputed. On the old cases, which are no test of the changes, it grew the metal in 19 of the 24 that did (RPBE in 4, and rev-vdW-DF2 in 2 if every adsorbate crowds every other), and wrongly in 3 of the 11 that didn't. It was off by 78 K (16%; +58 K) in 18 lowest reported temperatures of growth, against 47 K for guessing, and by 267 K (50%; +255 K) in 8 of decomposition, or 126 K (24%; +37 K) with graphite, against 86 K. Temperatures outside 50 to 650 °C count as those ends, and without graphite 9 of the 15 precursors didn't decompose below 650 °C. Most of the processes that grew the metal burn the ligands of Ru, Rh or Ir, and none confirms the model's growth from a chloride, or of a silicide or an aluminide. The model also missed our pass mark on published processes for Co, Cu, Ni, Pt, W and four nitrides, with no silicide or aluminide among them. They were listed beforehand, but the model was then changed after runs on closely related cycles, and a few weren't calculated. In rev-vdW-DF2 it grew the metal in 13 of 15 that did (7 if every adsorbate crowds every other, and 4 in RPBE), though two of those were only a Cu precursor's own decomposition. The count stayed at 13 until more of nitrogen's steps were added, which made it 14, but that came after these results had been seen, so the gain is no test. It grew the metal in just 2 of 12 more that had been set aside as poorer tests. It grew a conducting nitride in 2 of 10 that did, and only from 450 °C. Of 28 that gave an oxide, another nitride or nothing, it wrongly grew the conductor in 11 (4 with that crowding), and nothing in 14. With O₂ or O₃ as the only co-reactant, all 12 processes of Co, Cu, Ni and W really gave oxides, but it gave the metal in 7. It was off by a mean 122 K (23% of the absolute temperature; +89 K with its sign) in 11 lowest reported temperatures of growth, most of all on the nitrides, against 79 K for guessing their median. In 11 temperatures of decomposition, many only bounds and none on Cu or Ni, it was off by 264 K (51%; +264 K), or 135 K (26%; +84 K) with graphite, against 66 K. Those figures count as 650 °C the 2 that didn't grow below that, and the 7 that didn't decompose (1 with graphite)."], "members": [{"member": "Mo(110)", "note": "Near or below the simulated amounts of O*, DFT's layers rebuild the face or react, so their saturation is unsure, and a real face may go on reacting.", "rev-vdW-DF2": 0.0, "r²SCAN+rVV10": 0.0, "optB88-vdW": 0.0, "RPBE": 0.0}, {"member": "Mo(111)", "note": "With shared crowding, 150 K. At 325 °C rev-vdW-DF2 favours solid MoO2 after MoO2Br2, by 0.29 eV an atom; and MoC after CH3OH, by 0.21 eV an atom. The model keeps such atoms on top, for another dose to remove, so a real film may be less pure, or that solid. MoO2Br leaves as fast as its vapour pressure in the model allows at 525 to 550 °C in r²SCAN+rVV10; 500 to 525 °C in optB88-vdW. That rate is an upper bound, and the pressure can be several powers of ten off, so any etching, onset or end of growth there is unsure. In rev-vdW-DF2 at 325 to 650 °C the cycles leave over 1.5 units of adsorbed oxide on each nm². Its crowding is from DFT's layers, which from 5 or 6 units a nm² are two storeys of linked oxide, so a real face may go on oxidising. Those curves are unsure among O*, and any oxyhalides keep their footprints. ", "rev-vdW-DF2": 125.0, "r²SCAN+rVV10": 50.0, "optB88-vdW": 100.0, "RPBE": 0.0}, {"member": "Mo(321)", "note": "In the model all sites are alike, and each fragment and top has the best place that was found, so on this face every site can act as the step's edge, and the terraces have no paths of their own. Near or below the simulated amounts of O*, DFT's layers rebuild the face or react, so their saturation is unsure, and a real face may go on reacting.", "rev-vdW-DF2": 0.0, "r²SCAN+rVV10": 0.0, "optB88-vdW": 0.0, "RPBE": 0.0}], "agreement": {"margin": 25.0, "all methods but RPBE": {"on_each_member's_sign": {"agree": 1, "disagree": 0, "too_close_to_tell": 2}, "on_each_pair's_order": {"agree": 2, "disagree": 0, "too_close_to_tell": 1}}, "all methods": {"on_each_member's_sign": {"agree": 0, "disagree": 0, "too_close_to_tell": 3}, "on_each_pair's_order": {"agree": 0, "disagree": 0, "too_close_to_tell": 3}}, "r²SCAN+rVV10 against rev-vdW-DF2": {"on_each_member's_sign": {"agree": 1, "disagree": 0, "too_close_to_tell": 2}, "on_each_pair's_order": {"agree": 2, "disagree": 0, "too_close_to_tell": 1}, "mean_difference": -25.0, "mean_absolute_difference_as_percent_of_the_mean_size": 60.0, "mean_absolute_difference_in_changes_between_members_as_percent_of_their_mean_size": 60.0}, "optB88-vdW against rev-vdW-DF2": {"on_each_member's_sign": {"agree": 1, "disagree": 0, "too_close_to_tell": 2}, "on_each_pair's_order": {"agree": 2, "disagree": 0, "too_close_to_tell": 1}, "mean_difference": -8.33, "mean_absolute_difference_as_percent_of_the_mean_size": 20.0, "mean_absolute_difference_in_changes_between_members_as_percent_of_their_mean_size": 20.0}, "RPBE against rev-vdW-DF2": {"on_each_member's_sign": {"agree": 0, "disagree": 0, "too_close_to_tell": 3}, "on_each_pair's_order": {"agree": 0, "disagree": 0, "too_close_to_tell": 3}, "mean_difference": -41.7, "mean_absolute_difference_as_percent_of_the_mean_size": 100.0, "mean_absolute_difference_in_changes_between_members_as_percent_of_their_mean_size": 100.0}}}]}